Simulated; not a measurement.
{"film": "amorphous In–Ga–Zn oxide (In:Ga:Zn = 1:1:4)", "defect": "one H in an oxygen vacancy", "series": "Single H atoms in oxygen vacancies in amorphous In–Ga–Zn oxide (In:Ga:Zn = 1:1:4), from site to site", "method": "Plane-wave PAW DFT in our DFT code, at the one k-point (¼, ¼, ¼) and at the film's own fixed lattice. r²SCAN found the structures, with the middle of a smooth cutoff at 330 eV in the searches and then at 540 eV. HSE06, DD-PBE0 and HISS are single points at those structures, at 510 eV. DD-PBE0 has 1/ε∞ = 0.272 of exact exchange, by the film's calculated ε∞, and HISS is a double range-separated hybrid. An even number of electrons was relaxed without spin, and then tested for a lower magnetic state in r²SCAN, but in the hybrids only at saddles with a narrow gap. \"HSE06, relaxed\" is no single point, but has each structure converged again in HSE06. At each charge DFT relaxed starting structures about the site, and for a full shell that stayed there a learned potential proposed more. The lowest form at the site was taken, which needn't be the lowest in the cell. Where hops were searched, it then settled, step by step, into any lower minimum that it reaches with its electrons kept, either over less than 0.2 eV or, if that minimum is no hop away, by a way no higher than its lowest hop. Values are for the settled form unless they say otherwise. Only forms with the H on metal were searched, and a hydroxyl beside trapped electrons may lie lower. Further electrons count as the defect's if a metal within 4.2 Å of the H has a good share of them, so their trap may be a new bond beside it. Some starts at −1 moved metals or an O by 1 to 3 Å to make room for one, and how fast such a form arises is unknown. The learned potential followed up only the first round of those starts, and only where that gave a new or lower form. A hop moves an O or H by over 1.5 Å to another site, or changes what an H is bonded to. It keeps any trapped electrons at every minimum and saddle on its way, and in r²SCAN has a barrier back of at least 0.15 eV. Its barrier is r²SCAN's highest saddle over the start, with no zero-point energy or correction for images. Where it has several, those within 0.1 eV of that one were tested too, and some lower ones, as where its prefactor is large. Its rate adds the waiting time over any of them that lengthens the wait by a quarter or more in some method. An untested one may still be the slowest. A rate is along that one way, and counts no time in any minimum but the start. A hop's end may fall further. A single hop may be undone, so these aren't the activation energies of diffusion. Climbing-image nudged elastic bands (NEBs) ran towards the likeliest neighbouring minima. A saddle was sought at each hump, and any that converged was relaxed down both sides, until saddles, or NEBs with no hump, joined the two ends, or a few rounds had run. The lowest hops found are given, with each sort of end in turn. Rates are from harmonic transition-state theory with quantum modes and no thermal expansion, times Skodje and Truhlar's tunnelling factor for a parabolic barrier. A prefactor is one saddle's rate divided by exp(−barrier/kT), so it includes the zero-point energy, which the barrier leaves out. Every method's rate has r²SCAN's prefactor, in which any other mode within 15 cm⁻¹ of zero counts as 15. The modes are the whole cell's, at the lower cutoff. Structures and charges are r²SCAN's. In, Ga and Zn count as bonded to O within 2.65, 2.35 and 2.5 Å, and to H within 2.45, 2.2 and 2.25. A bond to O is broken or made if it passes that by 0.15 Å on both sides. Coordinates are in Å from the O, the vacant site, the H or the middle of two H.", "film's_making": "The film is modelled by 6 cubic, periodic and stoichiometric cells of 156 atoms, with no surface and no hydrogen of their own. A learned potential cooled each from a melt, at 10 K/ps from 1,900 to 700 K, at no pressure. 2 more of this film's cells were dropped for beginning to crystallise. r²SCAN relaxed the cells to zero pressure, though a cube keeps a shear stress of about 1 GPa, and aged them: it put a vacancy (neutral, and +2) or a proton at each O, or a hydride beside each metal atom, relaxed, undid that and relaxed again, and kept any form that was over 0.04 eV lower with no O–O or metal–metal bond. A wider search can still find lower ones. A sputtered or ALD film isn't made so, and its structure may differ.", "known_errors": "At 34 sites r²SCAN's search was repeated with twice the effort and another seed. Of their 50 lowest barriers, 37 stayed within 0.05 eV. The rest moved by a median of 24%, and three several-fold, mostly as the defect began in another form. At the full cutoff and with opposite finite differences, 12 hops' r²SCAN prefactors moved by 0.08 of a decade (root mean square; 20%), but the harmonic approximation itself wasn't tested. Converged again in cells eight times as large, in r²SCAN at the lower cutoff, 61 barriers moved by 0.10 eV (root mean square; 12% of their mean), and most where the defect rearranges the film widely. Nine more had saddles whose filled level lay over r²SCAN's conduction edge or within 0.3 eV of it, and at least four of those ionised. Even with their electrons kept at the defect, the nine fell by 25% on average (17% in HSE06 at those structures), and two by over 75%. At the same structures, 31 r²SCAN barriers differed in VASP by 0.05 eV (root mean square; 6%). Against the RPA at the same structures, 36 barriers of defects with H were on average 12% lower in r²SCAN, and 7 to 8% in HSE06 and DD-PBE0, while HISS's scattered by 12%. For 24 of bare vacancies, the root mean square difference was 5% in HSE06 and DD-PBE0, 10% in r²SCAN and 14% in HISS.", "lab_check": "We found no measured barrier or rate that is known to be this defect's, so these values are unchecked. Models of films' anneals and transistors' drift that were built on like calculations have missed their tests against measurements.", "cell": {"atoms": "In12 Ga12 Zn48 O84", "side_Å": 12.46, "film's_density_g/cm³": 5.7}, "site": "cell 3, site 128 (InZn3), an O that was chosen at random, apart from its cell's others", "charges": [{"charge": "+1", "start": {"vacant_O_site_in_the_perfect_film": {"its_metals_(and_how_many_O_each_has)": "Zn at 1.91 Å (5 O), Zn at 1.95 Å (4 O), Zn at 1.96 Å (4 O), In at 2.18 Å (6 O)", "Bader_charge_e": -1.29, "electron's_potential_energy_over_the_mean_at_O_eV": 0.32}, "hydrogen_is": "H on metal", "hydrogen": [{"nearest_O_Å": 2.643, "its_metals": "Zn at 1.76 Å (3 O), Zn at 1.83 Å (3 O), Zn at 1.93 Å (4 O)", "Bader_charge_e": -0.48}]}, "search": "36 relaxations at neighbouring places, 28 NEBs and 29 saddles", "hops": [{"hop": "from H on metal to a hydroxyl", "saddles_on_the_way": 2, "H_moves_Å": [2.3], "film's_change": {"furthest_move": "Zn by 0.72 Å", "move_over_0.5_Å": "1 Zn and 1 O", "bonds_broken": "1 Zn–O", "bonds_made": "1 Zn–O"}, "saddle": {"its_unstable_mode_moves_most": "H", "hydrogen": [{"nearest_O_Å": 1.397, "next_O_Å": 2.73, "between_those_O_Å": 3.03, "nearest_O's_metals": "In at 2.13 Å (5 O), Zn at 2.13 Å (4 O), In at 2.20 Å (5 O)", "its_metals": "Zn at 1.97 Å (3 O), Zn at 1.99 Å (3 O), Zn at 2.03 Å (4 O)", "Bader_charge_e": 0.0}], "atoms_within_3.5_Å_of_the_moving_H_xyz": "H 0.00 0.00 0.00; O 0.60 1.26 0.12; Zn -1.95 -0.09 -0.31; Zn -0.12 -1.94 -0.41; Zn -0.42 0.62 1.89; O -1.65 1.07 -1.90; O 0.75 -1.70 -2.19; In -0.06 2.43 -1.52; O -2.37 1.02 1.37; O 2.15 -0.30 1.97; O 0.78 -2.77 1.26; In 1.37 2.67 1.63; Ga 2.50 -1.22 -2.08", "imaginary_wavenumber_cm⁻¹": 1393}, "end": {"hydrogen_is": "a hydroxyl", "hydrogen": [{"nearest_O_Å": 0.969, "next_O_Å": 2.48, "between_those_O_Å": 2.98, "nearest_O's_metals": "In at 2.13 Å (5 O), In at 2.22 Å (5 O), Zn at 2.37 Å (5 O)", "Bader_charge_e": 0.57}], "trapped_electrons": {"of_the_highest_filled_level": "Zn with 3 O has 13% (and gains 0.42 e), Zn with 3 O has 13% (and gains 0.40 e), Zn with 3 O has 12% (and gains 0.35 e)", "closest_of_those_metals": "Zn–Zn at 2.52 Å, against 3.04 in the perfect film"}}, "end_over_the_start_eV": {"r²SCAN": 0.28, "HSE06": 0.27, "DD-PBE0": 0.31, "HISS": 0.54, "HSE06, relaxed": 0.26}, "barrier_eV": {"r²SCAN": 1.26, "HSE06": 1.38, "DD-PBE0": 1.43, "HISS": 1.74, "HSE06, relaxed": 1.37}, "barrier's_range_across_methods": {"eV": 0.48, "percent_of_their_mean": 33}, "zero-point_change_eV": -0.12, "rates": {"100 °C": {"prefactor_THz": 2200.0, "log10_of_the_rate_per_second": {"r²SCAN": -1.7, "HSE06": -3.2, "DD-PBE0": -4.0, "HISS": -8.2, "HSE06, relaxed": -3.2}, "range_in_decades": 6.4, "H's_rate_over_D's": 5.2}, "250 °C": {"prefactor_THz": 420.0, "log10_of_the_rate_per_second": {"r²SCAN": 2.4, "HSE06": 1.4, "DD-PBE0": 0.8, "HISS": -2.1, "HSE06, relaxed": 1.4}, "range_in_decades": 4.6, "H's_rate_over_D's": 2.3}, "400 °C": {"prefactor_THz": 240.0, "log10_of_the_rate_per_second": {"r²SCAN": 4.9, "HSE06": 4.1, "DD-PBE0": 3.7, "HISS": 1.3, "HSE06, relaxed": 4.1}, "range_in_decades": 3.6, "H's_rate_over_D's": 1.9}}}, {"hop": "from H on metal to a hydroxyl", "saddles_on_the_way": 2, "H_moves_Å": [2.74], "film's_change": {"furthest_move": "Zn by 1.33 Å", "move_over_0.5_Å": "2 Zn and 1 O", "bonds_broken": "4 Zn–O", "bonds_made": "1 Zn–O"}, "saddle": {"its_unstable_mode_moves_most": "H", "hydrogen": [{"nearest_O_Å": 1.464, "its_metals": "Zn at 1.70 Å (2 O)", "Bader_charge_e": 0.03}], "atoms_within_3.5_Å_of_the_moving_H_xyz": "H 0.00 0.00 0.00; O -1.11 0.94 0.15; Zn 1.67 -0.22 -0.17; Zn -1.54 0.25 -1.64; Ga -1.67 0.50 1.89; In 0.41 -2.22 1.49; O -1.63 -1.37 1.74; O 2.18 1.38 -1.18; O 1.24 -0.62 2.54; Zn -0.92 2.98 0.16; O -2.14 -1.56 -1.72; O 0.60 2.77 1.40; O -0.42 1.02 -3.08; Zn 1.38 -2.50 -1.65", "imaginary_wavenumber_cm⁻¹": 1089}, "end": {"hydrogen_is": "a hydroxyl", "hydrogen": [{"nearest_O_Å": 1.016, "next_O_Å": 1.59, "between_those_O_Å": 2.47, "nearest_O's_metals": "Ga at 1.93 Å (4 O), Zn at 2.02 Å (4 O), Zn at 2.22 Å (5 O)", "Bader_charge_e": 0.61}], "trapped_electrons": {"of_the_highest_filled_level": "Zn with 2 O has 22% (and gains 0.70 e), Zn with 3 O has 13% (and gains 0.32 e), In with 5 O has 5% (and gains 0.17 e)", "closest_of_those_metals": "Zn–Zn at 2.40 Å, against 3.34 in the perfect film"}}, "end_over_the_start_eV": {"r²SCAN": 0.41, "HSE06": 0.38, "DD-PBE0": 0.4, "HISS": 0.49, "HSE06, relaxed": 0.38}, "barrier_eV": {"r²SCAN": 1.43, "HSE06": 1.59, "DD-PBE0": 1.62, "HISS": 1.77, "HSE06, relaxed": 1.58}, "barrier's_range_across_methods": {"eV": 0.34, "percent_of_their_mean": 21}, "zero-point_change_eV": -0.05, "rates": {"100 °C": {"prefactor_THz": 310.0, "log10_of_the_rate_per_second": {"r²SCAN": -4.9, "HSE06": -6.9, "DD-PBE0": -7.4, "HISS": -9.4, "HSE06, relaxed": -6.8}, "range_in_decades": 4.5, "H's_rate_over_D's": 2.6}, "250 °C": {"prefactor_THz": 160.0, "log10_of_the_rate_per_second": {"r²SCAN": 0.4, "HSE06": -1.1, "DD-PBE0": -1.4, "HISS": -2.8, "HSE06, relaxed": -1.0}, "range_in_decades": 3.2, "H's_rate_over_D's": 1.8}, "400 °C": {"prefactor_THz": 130.0, "log10_of_the_rate_per_second": {"r²SCAN": 3.4, "HSE06": 2.2, "DD-PBE0": 1.9, "HISS": 0.9, "HSE06, relaxed": 2.3}, "range_in_decades": 2.5, "H's_rate_over_D's": 1.6}}}, {"hop": "H moves among the metals", "saddles_on_the_way": 1, "H_moves_Å": [3.92], "film's_change": {"furthest_move": "Zn by 0.78 Å", "move_over_0.5_Å": "1 Zn", "bonds_broken": "2 Zn–O", "bonds_made": "1 Zn–O"}, "saddle": {"its_unstable_mode_moves_most": "H", "hydrogen": [{"nearest_O_Å": 2.324, "its_metals": "In at 1.99 Å (5 O)", "Bader_charge_e": -0.4}], "atoms_within_3.5_Å_of_the_moving_H_xyz": "H 0.00 0.00 0.00; In -0.15 1.97 -0.24; O 0.87 1.42 1.61; O -1.99 1.02 -0.77; O 0.83 -2.12 -1.07; Zn -2.46 0.03 0.78; Zn 0.13 -2.54 0.64; O 2.87 0.34 -0.92; Zn 2.58 1.54 0.53; Ga 2.52 -1.48 -0.91; Zn -0.18 0.54 3.03; Zn -2.16 -0.11 -2.45; O -2.19 0.78 2.55", "imaginary_wavenumber_cm⁻¹": 561}, "end": {"hydrogen_is": "H on metal", "hydrogen": [{"nearest_O_Å": 2.431, "its_metals": "In at 1.89 Å (5 O), Zn at 1.93 Å (4 O)", "Bader_charge_e": -0.43}]}, "end_over_the_start_eV": {"r²SCAN": 1.43, "HSE06": 1.48, "DD-PBE0": 1.49, "HISS": 1.54, "HSE06, relaxed": 1.47}, "barrier_eV": {"r²SCAN": 2.43, "HSE06": 2.49, "DD-PBE0": 2.5, "HISS": 2.61, "HSE06, relaxed": 2.44}, "barrier's_range_across_methods": {"eV": 0.18, "percent_of_their_mean": 7}, "zero-point_change_eV": -0.06, "rates": {"100 °C": {"prefactor_THz": 580.0, "log10_of_the_rate_per_second": {"r²SCAN": -18.1, "HSE06": -18.9, "DD-PBE0": -19.0, "HISS": -20.5, "HSE06, relaxed": -18.2}, "range_in_decades": 2.4, "H's_rate_over_D's": 2.0}, "250 °C": {"prefactor_THz": 430.0, "log10_of_the_rate_per_second": {"r²SCAN": -8.8, "HSE06": -9.3, "DD-PBE0": -9.5, "HISS": -10.5, "HSE06, relaxed": -8.9}, "range_in_decades": 1.7, "H's_rate_over_D's": 1.7}, "400 °C": {"prefactor_THz": 370.0, "log10_of_the_rate_per_second": {"r²SCAN": -3.6, "HSE06": -4.1, "DD-PBE0": -4.2, "HISS": -5.0, "HSE06, relaxed": -3.7}, "range_in_decades": 1.3, "H's_rate_over_D's": 1.5}}}]}], "note_on_the_runs": "A run of rough relaxations has up to four, with the time of all and the steps of the longest.", "run_times": ["rough r²SCAN relaxations of a search, in our DFT code, 9 runs (156 atoms): 300 to 578 s each on 8 vCPUs (AMD EPYC, Intel Xeon).", "rough r²SCAN bands, with their saddles and descents, in our DFT code, 28 runs (156 atoms): 112 to 1,696 s each on 8 vCPUs (AMD EPYC, Intel Xeon).", "r²SCAN saddle search and single point, in our DFT code, 3 runs (156 atoms): 188 to 274 s each on 8 vCPUs (AMD EPYC).", "single points in HSE06, DD-PBE0, HISS, with the search for lower states, in our DFT code (156 atoms): 58 s on one H100.", "HSE06 saddle search and single point, in our DFT code (156 atoms): 33 s on one H100.", "r²SCAN relaxation and single point, in our DFT code, 3 runs (156 atoms): 146 to 232 s each on 8 vCPUs (AMD EPYC).", "single points in HSE06, DD-PBE0, HISS, with the search for lower states, in our DFT code, 5 runs (156 atoms): 43 to 57 s each on one H200.", "HSE06 relaxation and single point, in our DFT code, 3 runs (156 atoms): 19 to 25 s each on one H200.", "the whole cell's rough r²SCAN force constants, by finite differences, in our DFT code, 3 runs (156 atoms): 155 to 176 s each on one H200.", "the whole cell's rough r²SCAN force constants, by finite differences, in our DFT code (156 atoms): 172 s on one H100.", "HSE06 saddle search and single point, in our DFT code, 2 runs (156 atoms): 32 to 62 s each on one H200."]}